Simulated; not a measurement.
{"title": "O dissolved in ε-TaN, between its sites and at its vacancies", "series": ["Light impurities in ε-TaN, at N vacancies", "Light impurities in ε-TaN, at Ta vacancies", "Light impurities in ε-TaN, between the sites", "O in conducting nitrides, at vacancies", "O in conducting nitrides, between the sites"], "method": "Plane-wave PAW DFT in VASP 6.6.1, in a neutral periodic cell of the ideal crystal, of fixed size, with no spin–orbit coupling. The supercells have no spin, though PBEsol tested the guest's main structures for a moment. The learned potentials PET-OMat-S 1.0 and PET-MAD-S 1.6 proposed structures and shaped the optimiser's steps, and give none of the values. r²SCAN relaxed them with quicker settings: a coarse 2×2×2 k-mesh, a smearing of 0.2 eV, a cutoff of 400 eV, and softer PAW datasets, some with fewer semicore shells. Those also gave the guest's force constants, by central differences with the host held still. Its final energies are single points at 500 eV, with the recommended or harder datasets, on a 6×6×5 mesh in the coarse mesh's density (Harris's energy), extrapolated from a smearing of 0.1 eV to none. For those each structure was given any symmetry that it had within 0.1 Å, and stretched to those datasets' lattice, which was relaxed at 800 eV. r²SCAN+rVV10, PBEsol and RPBE gave single points at those structures on the coarse mesh, stretched to each one's own lattice (for r²SCAN+rVV10 only to first order, by the pressure), and take r²SCAN's correction for the mesh and its force constants. Each relaxed its own gases and elements.", "search": "Each potential relaxed the guest from starts all over the crystal and within 2.8 Å of each vacancy, and shook the lowest forms. Forms with a neighbour of another element in the vacancy, and the guest at that neighbour's site, were also sought. r²SCAN screened the unlike low ones by single points, and relaxed the likeliest. A lower form can be missed, and the guest meets no other defect or guest. Twenty random cases were searched again, harder and from another seed but with the same potentials. They gave no lower interstitial, and one trap that was 0.04 eV lower. ", "definitions": "A solution energy is that of putting one guest atom in the crystal, in the lowest form found, and is positive where that costs energy. It's static unless it has the zero-point energies, of the guest and the gas alone. At a vacancy the guest may take the empty site or lie beside it, and the removed atom joins its own pure element (N₂ gas; body-centred cubic Ta), so those energies are lower in a crystal that is poor in that element, and the sites are not for one equilibrium. A binding energy is that gained when an interstitial guest meets a vacancy that is already there. A solubility is the guests per host atom in equilibrium with 1 bar of each named gas, for an ideal gas and guests that don't meet. Above about −2 it only says how far the guest's activity must fall for the solution to be dilute, and any compound that the guest forms with the host would cap it. Values at a temperature count the guest's own harmonic vibrations and its equivalent places, but not the host's vibrations, expansion, melting or changes of phase, which can be worth a decade or two. A relaxation volume is the defect's swelling of the crystal at a fixed shape: the rise in the cell's pressure times its volume, over the bulk modulus for an even scaling of the perfect crystal. A free crystal's can differ much where the crystal is anisotropic or its atoms shift under pressure, and a small one even in sign. The strain energy is roughly what the even swelling would release, and hasn't been taken off.", "known_errors": "We found no sound measurement for this sort of guest and host, so these values are unchecked. In tests, a still finer mesh moved solution and binding energies by up to 0.07 eV (6%) in eight cases, harder datasets at 600 eV by up to 0.04 eV (1%) in six, and a self-consistent density moved five solution energies by up to 0.03 eV (1%). Seventeen metals' vacancies were within 3% of a second program's. The fine mesh's own correction can be 0.6 eV (20 to 60%), so the other methods, which borrow it, aren't wholly independent. The cell's size wasn't tested. Relaxation volumes come from the coarse mesh, and were up to 12% off for five interstitials, and probably about 20% for copper's vacancy, though one doubtful test gave 50%.", "host": {"name": "ε-TaN", "structure": "the hexagonal ε phase", "space_group": "P-62m (189)", "r²SCAN lattice constants, Å": [5.209, 5.209, 2.912], "r²SCAN bulk modulus, under a uniform stretch with no relaxation, GPa": 334, "supercell": "96 sites, about 10 Å or more from their images", "formation energy, eV per atom": {"r²SCAN": -1.33, "r²SCAN+rVV10": -1.4, "PBEsol": -1.34, "RPBE": -0.98}, "r²SCAN mean Bader charges, e": {"Ta": 1.67, "N": -1.67}}, "forms": {"as an interstitial": {"solution energy, eV": {"from O₂ gas": {"static": {"r²SCAN": -2.36, "r²SCAN+rVV10": -2.49, "PBEsol": -2.2, "RPBE": -1.66}, "with zero-point energies": {"r²SCAN": -2.29, "r²SCAN+rVV10": -2.42, "PBEsol": -2.13, "RPBE": -1.58}}, "from H₂O, leaving H₂": {"static": {"r²SCAN": 0.13, "r²SCAN+rVV10": -0.01, "PBEsol": 0.43, "RPBE": 0.71}, "with zero-point energies": {"r²SCAN": -0.05, "r²SCAN+rVV10": -0.19, "PBEsol": 0.26, "RPBE": 0.54}}}, "agreement": "r²SCAN, r²SCAN+rVV10, PBEsol and RPBE put the static solution energy from O₂ gas from -2.49 to -1.66 eV, a spread of 35% of r²SCAN's value.", "log₁₀ of the solubility in this form": {"under O₂": {"100 °C": {"r²SCAN": 25.9, "r²SCAN+rVV10": 27.7, "PBEsol": 23.8, "RPBE": 16.3}, "400 °C": {"r²SCAN": 12.0, "r²SCAN+rVV10": 13.0, "PBEsol": 10.8, "RPBE": 6.6}, "800 °C": {"r²SCAN": 5.5, "r²SCAN+rVV10": 6.2, "PBEsol": 4.8, "RPBE": 2.2}}, "under H₂O and H₂": {"100 °C": {"r²SCAN": -2.4, "r²SCAN+rVV10": -0.6, "PBEsol": -6.6, "RPBE": -10.4}, "400 °C": {"r²SCAN": -2.6, "r²SCAN+rVV10": -1.6, "PBEsol": -4.9, "RPBE": -7.0}, "800 °C": {"r²SCAN": -2.5, "r²SCAN+rVV10": -1.9, "PBEsol": -4.0, "RPBE": -5.3}}}, "r²SCAN's lowest form": {"form": "The guest lies 1.96 Å from the nearest site, which is one of Ta.", "guest's nearest atoms' distances, Å": {"Ta": [2.03, 2.03, 2.04, 2.04], "N": [2.38, 2.38, 2.38, 2.38, 2.42, 2.42]}, "guest's Bader charge, e": -1.23, "guest's Bader volume, Å³": 7.7, "quanta of the guest's vibrations, meV": [82, 83, 85], "relaxation volume, Å³": 5.4, "strain energy of the fixed cell, eV": 0.03, "atoms around the guest (x y z from it, Å)": "Ta -0.67 1.17 -1.52; Ta -0.67 1.17 1.52; Ta 2.01 -0.38 0.00; Ta -0.67 -1.93 0.00; N 1.42 1.18 -1.51; N -1.73 -0.64 -1.51; N 1.42 1.18 1.51; N -1.73 -0.64 1.51; N 0.96 -1.66 -1.48; N 0.96 -1.66 1.48; Ta 1.96 2.64 0.00; Ta -3.26 -0.38 0.00"}}, "at the N vacancy": {"solution energy, with the making of the vacancy, eV": {"from O₂ gas": {"static": {"r²SCAN": -0.63, "r²SCAN+rVV10": -0.61, "PBEsol": -0.49, "RPBE": -0.56}, "with zero-point energies": {"r²SCAN": -0.59, "r²SCAN+rVV10": -0.57, "PBEsol": -0.45, "RPBE": -0.51}}, "from H₂O, leaving H₂": {"static": {"r²SCAN": 1.86, "r²SCAN+rVV10": 1.88, "PBEsol": 2.15, "RPBE": 1.81}, "with zero-point energies": {"r²SCAN": 1.65, "r²SCAN+rVV10": 1.67, "PBEsol": 1.94, "RPBE": 1.61}}}, "binding energy, eV": {"static": {"r²SCAN": 1.99, "r²SCAN+rVV10": 2.0, "PBEsol": 1.92, "RPBE": 1.77}, "with zero-point energies": {"r²SCAN": 2.02, "r²SCAN+rVV10": 2.04, "PBEsol": 1.95, "RPBE": 1.8}}, "log₁₀ of the vacancies per host atom that would trap half of the guests": {"100 °C": {"r²SCAN": -27.7, "r²SCAN+rVV10": -27.9, "PBEsol": -26.7, "RPBE": -24.8}, "400 °C": {"r²SCAN": -15.6, "r²SCAN+rVV10": -15.7, "PBEsol": -15.1, "RPBE": -14.0}, "800 °C": {"r²SCAN": -10.1, "r²SCAN+rVV10": -10.1, "PBEsol": -9.7, "RPBE": -9.0}}, "in r²SCAN": {"form": "The guest is on a site of N, 0.01 Å from its centre.", "guest's nearest atoms' distances, Å": {"Ta": [2.06, 2.21, 2.21, 2.21, 2.21]}, "guest's Bader charge, e": -1.36, "guest's Bader volume, Å³": 9.3, "quanta of the guest's vibrations, meV": [57, 60, 70], "relaxation volume, Å³": 0.5, "strain energy of the fixed cell, eV": 0.0, "atoms around the guest (x y z from it, Å)": "Ta 1.03 -1.79 0.00; Ta -1.62 -0.26 -1.48; Ta 1.03 1.27 -1.48; Ta -1.62 -0.26 1.48; Ta 1.03 1.27 1.48; N -2.13 -1.75 0.00; N 2.58 0.97 0.00; N -2.59 0.97 0.00; N 0.46 2.73 0.00; N -0.01 0.01 -2.91; N -0.01 0.01 2.91; Ta -1.59 2.75 0.00"}}}, "run_times": ["a perfect crystal, relaxed in r²SCAN in VASP, 3 runs (1 to 6 atoms): 60 to 465 s each on 32 vCPUs (AMD EPYC).", "a perfect crystal, relaxed in PBEsol in VASP, 2 runs (1 to 6 atoms): 65 to 263 s each on 32 vCPUs (Intel Xeon).", "a perfect crystal, relaxed in RPBE in VASP, 2 runs (1 to 6 atoms): 53 to 246 s each on 32 vCPUs (AMD EPYC).", "a perfect crystal, relaxed in r²SCAN+rVV10 in VASP, 2 runs (1 to 6 atoms): 73 to 305 s each on 32 vCPUs (AMD EPYC).", "a reference gas, relaxed in r²SCAN in VASP, with its vibrations, 4 runs (2 to 3 atoms): 197 to 478 s each on 16 vCPUs (AMD EPYC).", "a reference gas, relaxed in PBEsol in VASP, with its vibrations, 4 runs (2 to 3 atoms): 131 to 297 s each on 16 vCPUs (AMD EPYC, Intel Xeon).", "a reference gas, relaxed in RPBE in VASP, with its vibrations, 4 runs (2 to 3 atoms): 90 to 297 s each on 16 vCPUs (AMD EPYC, Intel Xeon).", "a reference gas, relaxed in r²SCAN+rVV10 in VASP, with its vibrations, 4 runs (2 to 3 atoms): 550 to 1,448 s each on 16 vCPUs (AMD EPYC).", "single points in r²SCAN and r²SCAN+rVV10 in VASP, with Bader charges by critic2, and r²SCAN's levels on the fine mesh, 7 runs (95 to 97 atoms): 1,438 to 10,286 s each on 32 vCPUs (AMD EPYC).", "a PBEsol single point in VASP, on the coarse mesh, 7 runs (95 to 97 atoms): 300 to 654 s each on 16 vCPUs (AMD EPYC, Intel Xeon).", "a RPBE single point in VASP, on the coarse mesh, 7 runs (95 to 97 atoms): 419 to 625 s each on 16 vCPUs (AMD EPYC, Intel Xeon).", "a search for forms and paths with the learned potential PET-OMat-S 1.0, which only proposes structures (97 atoms): 1,145 s on 8 vCPUs (Intel Xeon).", "a search for forms and paths with the learned potential PET-MAD-S 1.6, which only proposes structures (97 atoms): 1,036 s on 8 vCPUs (Intel Xeon).", "the choice of the next runs, with any further paths from the learned potential PET-OMat-S 1.0, 10 runs: 2 to 5 s each on 4 vCPUs (AMD EPYC, Intel Xeon).", "a r²SCAN single point in VASP, to screen a proposed structure, 61 runs (95 to 97 atoms): 285 to 693 s each on 16 vCPUs (AMD EPYC, Intel Xeon).", "a r²SCAN relaxation in VASP, with the guest's force constants, 3 runs (96 to 97 atoms): 998 to 1,227 s each on 32 vCPUs (AMD EPYC).", "a r²SCAN search for a saddle in VASP, with the guest's force constants and a descent to its ends, 5 runs (97 atoms): 2,962 to 4,727 s each on 32 vCPUs (AMD EPYC, Intel Xeon).", "PBEsol single points in VASP, with and without spin, 4 runs (96 to 97 atoms): 848 to 1,259 s each on 16 vCPUs (AMD EPYC).", "a search for single sites' forms with the learned potential PET-MAD-S 1.6, which only proposes structures, 2 runs (95 atoms): 555 to 1,180 s each on 4 vCPUs (AMD EPYC).", "a search for single sites' forms with the learned potential PET-OMat-S 1.0, which only proposes structures, 2 runs (95 atoms): 402 to 789 s each on 4 vCPUs (AMD EPYC, Intel Xeon).", "a r²SCAN relaxation in VASP, 2 runs (95 atoms): 585 to 725 s each on 32 vCPUs (AMD EPYC, Intel Xeon).", "a search for the guest's forms at a vacancy with the learned potential PET-OMat-S 1.0, which only proposes structures, 4 runs (96 atoms): 183 to 379 s each on 8 vCPUs (AMD EPYC, Intel Xeon).", "a search for the guest's forms at a vacancy with the learned potential PET-MAD-S 1.6, which only proposes structures, 2 runs (96 atoms): 183 to 423 s each on 8 vCPUs (AMD EPYC)."]}